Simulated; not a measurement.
{"series": "The 180° wall on (10-10), the zigzag inversion boundary IDB*, in AlN, on its own relaxed lattice, with a defect at (0.333, 0.667, 0) and (−0.333, 0.333, 0) of the non-polar parent's cell, in a supercell of 432 sites", "what_changes": "the defect", "about": "These values are gathered from the members' own records, and the series may have further members that aren't given here. A pair of members is compared in the methods that have both. The methods disagree on it if two put it in opposite orders, each by more than any stated margin, and it's otherwise too close to tell if one is within that margin. Signs are counted likewise. A percentage is null where the mean size is within the margin. Agreement between methods doesn't show that they're right.", "quantities": [{"quantity": "the defect's binding energy to the wall, in eV", "methods_and_checks": ["Plane-wave PAW DFT at 0 K in the DFT code. The structures are r²SCAN+rVV10's, and the other methods are single points on those, scaled to their own lattices. No measured binding energy was found. In cells of 1.5 to 2.25 times the area, those of 54 cases in wurtzites changed on average by 7% of their mean size (one more took another form), three in PbTiO₃ by 27% and nine in HfO₂ by 23%."], "members": [{"member": "Mg in place of Al paired with O in place of N, neutral", "r²SCAN+rVV10": 0.22, "r²SCAN": 0.215, "PBEsol": 0.214, "LDA": 0.221, "HSE06": 0.221}, {"member": "Sc in place of Al paired with O in place of N, with a charge of +1", "r²SCAN+rVV10": 0.228, "r²SCAN": 0.22, "PBEsol": 0.226, "LDA": 0.237, "HSE06": 0.229}, {"member": "Sc in place of Al paired with a vacancy of N, with a charge of +1", "r²SCAN+rVV10": 0.344, "r²SCAN": 0.333, "PBEsol": 0.329, "LDA": 0.341, "HSE06": 0.347}], "agreement": {"margin": 0.02, "all methods": {"on_each_member's_sign": {"agree": 3, "disagree": 0}, "on_each_pair's_order": {"agree": 2, "disagree": 0, "too_close_to_tell": 1}}, "r²SCAN against r²SCAN+rVV10": {"on_each_member's_sign": {"agree": 3, "disagree": 0}, "on_each_pair's_order": {"agree": 2, "disagree": 0, "too_close_to_tell": 1}, "mean_difference": -0.008, "mean_absolute_difference_as_percent_of_the_mean_size": 3.0, "mean_absolute_difference_in_changes_between_members_as_percent_of_their_mean_size": 4.8}, "PBEsol against r²SCAN+rVV10": {"on_each_member's_sign": {"agree": 3, "disagree": 0}, "on_each_pair's_order": {"agree": 2, "disagree": 0, "too_close_to_tell": 1}, "mean_difference": -0.00767, "mean_absolute_difference_as_percent_of_the_mean_size": 2.9, "mean_absolute_difference_in_changes_between_members_as_percent_of_their_mean_size": 10.5}, "LDA against r²SCAN+rVV10": {"on_each_member's_sign": {"agree": 3, "disagree": 0}, "on_each_pair's_order": {"agree": 2, "disagree": 0, "too_close_to_tell": 1}, "mean_difference": 0.00233, "mean_absolute_difference_as_percent_of_the_mean_size": 1.6, "mean_absolute_difference_in_changes_between_members_as_percent_of_their_mean_size": 9.7}, "HSE06 against r²SCAN+rVV10": {"on_each_member's_sign": {"agree": 3, "disagree": 0}, "on_each_pair's_order": {"agree": 2, "disagree": 0, "too_close_to_tell": 1}, "mean_difference": 0.00167, "mean_absolute_difference_as_percent_of_the_mean_size": 0.6, "mean_absolute_difference_in_changes_between_members_as_percent_of_their_mean_size": 1.6}}}, {"quantity": "the highest climb to pass the defect, in the harder direction, less the clean wall's barrier, in eV", "methods_and_checks": ["Plane-wave PAW DFT at 0 K in the DFT code. The structures are r²SCAN+rVV10's, and the other methods are single points on those, scaled to their own lattices. These barriers are for a periodic cell, and none has been checked against a measurement. In AlN eight defects' effects on one changed by 100% of their mean size, on average, in a cell of twice the area. The wall was held flat, so that all the rows of atoms in one plane reverse together. A wall that moves row by row meets lower barriers."], "members": [{"member": "Mg in place of Al paired with O in place of N, neutral", "r²SCAN+rVV10": 0.22, "r²SCAN": 0.216, "PBEsol": 0.214, "LDA": 0.221, "HSE06": 0.221}, {"member": "Sc in place of Al paired with O in place of N, with a charge of +1", "note": "Band 1 didn't fully converge, and the largest force at its top is 0.01 eV/Å.", "r²SCAN+rVV10": 0.239, "r²SCAN": 0.23, "PBEsol": 0.235, "LDA": 0.243, "HSE06": 0.236}, {"member": "Sc in place of Al paired with a vacancy of N, with a charge of +1", "note": "Band 1 didn't fully converge, and the largest force at its top is 0.01 eV/Å.", "r²SCAN+rVV10": 0.35, "r²SCAN": 0.337, "PBEsol": 0.335, "LDA": 0.349, "HSE06": 0.35}], "agreement": {"margin": 0.02, "all methods": {"on_each_member's_sign": {"agree": 3, "disagree": 0}, "on_each_pair's_order": {"agree": 2, "disagree": 0, "too_close_to_tell": 1}}, "r²SCAN against r²SCAN+rVV10": {"on_each_member's_sign": {"agree": 3, "disagree": 0}, "on_each_pair's_order": {"agree": 2, "disagree": 0, "too_close_to_tell": 1}, "mean_difference": -0.00867, "mean_absolute_difference_as_percent_of_the_mean_size": 3.2, "mean_absolute_difference_in_changes_between_members_as_percent_of_their_mean_size": 6.9}, "PBEsol against r²SCAN+rVV10": {"on_each_member's_sign": {"agree": 3, "disagree": 0}, "on_each_pair's_order": {"agree": 2, "disagree": 0, "too_close_to_tell": 1}, "mean_difference": -0.00833, "mean_absolute_difference_as_percent_of_the_mean_size": 3.1, "mean_absolute_difference_in_changes_between_members_as_percent_of_their_mean_size": 8.5}, "LDA against r²SCAN+rVV10": {"on_each_member's_sign": {"agree": 3, "disagree": 0}, "on_each_pair's_order": {"agree": 2, "disagree": 0, "too_close_to_tell": 1}, "mean_difference": 0.00133, "mean_absolute_difference_as_percent_of_the_mean_size": 0.7, "mean_absolute_difference_in_changes_between_members_as_percent_of_their_mean_size": 3.8}, "HSE06 against r²SCAN+rVV10": {"on_each_member's_sign": {"agree": 3, "disagree": 0}, "on_each_pair's_order": {"agree": 2, "disagree": 0, "too_close_to_tell": 1}, "mean_difference": -0.000667, "mean_absolute_difference_as_percent_of_the_mean_size": 0.5, "mean_absolute_difference_in_changes_between_members_as_percent_of_their_mean_size": 3.1}}}]}